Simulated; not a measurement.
{"formula": "In5GaS7", "space_group": "P2_1/m", "property": "orbital make-up of the electronic states", "method": {"name": "r²SCAN, with Löwdin's projections of the states", "program": "our DFT code", "known_error": "In our tests on 61 crystals, our DFT code and VASP agreed within 0.05 eV on a centre and 1 point on a share nine times in ten, but another choice of orbitals often changes a share by 10 to 60% of itself, and typically moves a centre by 0.1 eV, or by 0.3 for an early metal's d and 0.7 for a metal's p."}, "notes": ["Our DFT code projects the states on free atoms' orbitals, made orthogonal by Löwdin's method, and our own script averages over energy, so counts and shares are approximate.", "A shell's centre is the mean energy of the middle 80% of its filled states, over all its element's atoms, and its marks are the means around their 10% and 90% points. Its count includes its share of the bonds, so a formally empty shell has one too.", "Energies are from the valence-band top, and states are counted down to −17 eV. A shell may have gaps between its marks, so its centre is a mean and needn't be a level. Weight in a distant band can pull a mark far out, and the centre too.", "The shares of the highest filled and the lowest empty state are means over any states that are degenerate with them. Those within 0.3 eV can differ, since a flatter band nearby can outweigh that state.", "The rest of the states lies in shells that aren't named, such as most elements' outer s, or in no orbital, as between the atoms.", "These states are calculated without spin–orbit coupling, which would split In 5p."], "values": {"filled_shells": {"In 5s": {"electrons_per_atom": 1.0, "centre_eV": -6.09, "lower_mark_eV": -11.8, "upper_mark_eV": -2.9}, "In 5p": {"electrons_per_atom": 1.5, "centre_eV": null, "lower_mark_eV": null, "upper_mark_eV": -1.8}, "Ga 4s": {"electrons_per_atom": 1.9, "centre_eV": -3.65, "lower_mark_eV": -6.2, "upper_mark_eV": -0.7}, "Ga 4p": {"electrons_per_atom": 0.9, "centre_eV": null, "lower_mark_eV": null, "upper_mark_eV": -1.6}, "S 3p": {"electrons_per_atom": 4.6, "centre_eV": -2.96, "lower_mark_eV": -5.8, "upper_mark_eV": -1.3}}, "shares_within_0.3_eV_of_the_valence_band_top_percent": {"S 3p": 60, "Ga 4s": 21, "In 5p": 9, "In 5s": 4, "Ga 4p": 2, "the rest": 4}, "shares_within_0.3_eV_of_the_conduction_band_bottom_percent": {"In 5s": 43, "S 3p": 32, "In 5p": 10, "Ga 4p": 7, "the rest": 8}, "shares_of_the_highest_filled_state_percent": {"S 3p": 61, "Ga 4s": 21, "In 5p": 9, "In 5s": 3, "Ga 4p": 1, "the rest": 4}, "shares_of_the_lowest_empty_state_percent": {"In 5s": 43, "S 3p": 28, "Ga 4p": 11, "In 5p": 8, "the rest": 10}}, "structure": {"cell": {"a": 9.117, "b": 3.886, "c": 17.179, "beta": 101.75}, "sites": [["In", "2e", 0.0253, 0.25, 0.105], ["In", "2e", 0.0782, 0.25, 0.6308], ["In", "2e", 0.327, 0.25, 0.9683], ["In", "2e", 0.6435, 0.25, 0.4513], ["In", "2e", 0.8145, 0.25, 0.6884], ["Ga", "2e", 0.4663, 0.25, 0.7805], ["S", "2e", 0.1165, 0.25, 0.8461], ["S", "2e", 0.1674, 0.25, 0.5004], ["S", "2e", 0.2453, 0.25, 0.2273], ["S", "2e", 0.5347, 0.25, 0.0916], ["S", "2e", 0.5592, 0.25, 0.5903], ["S", "2e", 0.7407, 0.25, 0.3173], ["S", "2e", 0.8315, 0.25, 0.9685]], "relaxed_in": "r²SCAN", "starting_structure": "a guess, made by putting other elements into another crystal's structure, and relaxing or resizing it with learned potentials"}, "ground_state": {"method": "r²SCAN", "program": "our DFT code", "energy_above_hull_meV_per_atom": 67, "magnetic_order": "none"}, "notes_on_the_results": {"notes": ["Part of In 5p lies far down, among the s bands, which pull its lower mark down to −13.4 eV, and can pull its centre too, which comes out at −5.97 eV, so neither is given as a value.", "Part of Ga 4p lies far down, among the s bands, which pull its lower mark down to −13.1 eV, and can pull its centre too, which comes out at −4.72 eV, so neither is given as a value.", "The remaining notes are on the crystal's structure and ground state.", "At its size, the gap in r²SCAN is typically 20 to 40% too narrow, by our tests, and can be under half the real one."]}, "run_times": {"this_property": ["Our DFT code, r²SCAN single point with density of states (26 atoms, 96 k-points, 392-point k-mesh for the density of states): 58 s on 16 vCPUs (AMD EPYC)."]}}